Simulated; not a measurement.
{"material": "I4/mcm Ta₂Ni(211) on Cmc2₁ Cs₂S₃(110)", "family": "metals on semiconductors and insulators", "design": {"substrate": "Cs2S3", "film": "Ta2Ni", "fit": 1}, "method": "One abrupt interface between two stoichiometric slabs in vacuum, at 0 K, with the film strained to the substrate. Indices are on the axes of each space group's standard setting. Each crystal was relaxed beforehand in r²SCAN+rVV10 in VASP. The learned potential PET-MAD ranked its faces and endings, and with D3 chose the arrangement, and but for magnetic metals and some other magnets set the film's thinning and inner displacements and each slab's far face, which DFT holds as they are. r²SCAN+rVV10 in our DFT code (PAW, 480 eV, dipole correction) relaxed up to 6 Å on each side of the interface, and the same atoms of each slab alone, for up to three pairs of endings. The values are those of the pair with the highest work of separation less the cost of its two cuts, which is the potential's less what the bare slabs gain in DFT. Band edges are those of the unstrained bulk crystals in HSE06, plus any spin–orbit shift from r²SCAN in VASP, lined up by the atoms' potentials in each slab's middle, and followed to the interface along any field there.", "check_against_measurements": {"summary": "The barriers were compared with published measurements on 249 pairs, whatever face was measured and with a pair's two barriers related by its measured gap, and were 0.45 eV off for electrons and 0.53 for holes (root mean square), with the largest misses on wide gaps. Their differences between two substrates under one metal beat predicting none, though for electrons only narrowly without the gaps of over 5 eV, but those between two metals on one substrate didn't: they were 0.44 eV off against 0.38, though 70% of those measured at 0.2 eV or more had the right sign. The works were compared with those of 62 pairs, mostly from liquid drops on ceramics or glass and then raised by 28% (the median by which the solid metals' calculated surface energies exceed their liquids' measured surface tensions), and were 0.76 J/m² too high on average, most of all on nitrides, SiC and diamond, and their differences were worse than predicting none (1.04 against 0.54 J/m²). The dipole is unchecked. Where two metals' barriers were calculated to differ by 0.65 eV or more, the measured difference was typically a third of that, so a ranking of metals is the calculation's, and may not hold in real contacts. The 25 electron barriers that were calculated at 0.6 eV or less, with 1.5 eV or more for holes, were 0.5 eV too low on average. About a fifth of the library was added after this comparison: most of its magnets, ordered alloys and semimetals, every crystal of over 24 atoms, and those with Pr, Nd or a noble gas. Eleven electron barriers with those metals, seven of them Cr's, were then 0.77 eV off, or 0.43 without Cr on BN, which was 2.2 eV too low. Three more were stopped unfinished.", "properties": {"electron barrier": {"bar": "missed, with an error in a change of substrate of 0.63 eV, against a bar of 0.40 and 1.31 for predicting no change", "least_change_taken_as_resolved": "0.65 eV"}, "hole barrier": {"bar": "missed, with an error in a change of substrate of 0.80 eV, against a bar of 0.40 and 1.71 for predicting no change", "least_change_taken_as_resolved": "0.8 eV"}}, "failed": {"a barrier's change between two metals on one substrate": "an error of 0.44 eV, against a bar of 0.40 and 0.38 for predicting no change", "work of separation": "an error in a change of 1.04 J/m², against a bar of 0.45 and 0.54 for predicting no change"}}, "known_limit": "Against measurements of liquid metals on crystals with a gap, this method's works of separation did worse than predicting no change. They are those of ideal, clean faces, and can be many times the measured ones, above all on diamond, SiC and nitrides.", "warnings": ["Nothing tests how far the two crystals would react in time, or whether this interface could be grown. Other faces, endings or oxygen contents can give very different values."], "caution": "Some of these results are doubtful; see the notes after them.", "substrate": {"formula": "Cs2S3", "space_group": "Cmc2_1", "lattice_lengths_A": [7.67, 10.953, 7.985], "face": "(110)", "cells_in_the_ending": 1, "outer_planes_before_relaxing": "CsS, S at 1.4 Å, Cs at 2.1 Å, S at 2.4 Å", "on_the_relaxed_bare_face": "each element's outermost atom lies at a depth of 0.0 Å for Cs and 0.0 Å for S", "hse06_gap_eV": 2.42, "r2scan_rvv10_gap_without_spin_orbit_coupling_eV": 1.62, "spin_orbit_coupling_included": true, "bare_ionisation_energy_eV": 3.89, "bare_electron_affinity_eV": 1.48}, "film": {"formula": "Ta2Ni", "space_group": "I4/mcm", "lattice_lengths_A": [6.167, 6.167, 4.831], "face": "(211)", "cells_in_the_ending": 1, "outer_planes_before_relaxing": "Ta, Ta₂ at 0.4 Å, TaNi at 0.9 Å, TaNi at 2.3 Å", "on_the_relaxed_bare_face": "each element's outermost atom lies at a depth of 0.0 Å for Ta and 0.7 Å for Ni", "note": "The lattice lengths are the unstrained crystal's, and the bare levels the strained film's.", "bare_work_function_eV": 4.29}, "fit": "4 cells of Ta₂Ni(211) on 3 of Cs₂S₃(110), with [1-31] along [1-1-2], in 160.2 Å² and 210 atoms; the film is strained by +4.2% and +0.2% in the plane and −1.6% along its normal", "values": {"electron_barrier_eV": 1.82, "hole_barrier_eV": 0.6, "work_of_separation_J_per_m2": 2.64, "shortest_distance_across_A": 2.17, "interface_dipole_eV": 1.0}, "standard_errors": {}, "definitions": {"electron_barrier_eV": "The substrate's conduction edge less the Fermi level.", "hole_barrier_eV": "The Fermi level less the substrate's valence edge.", "work_of_separation_J_per_m2": "The energy to part the interface into two relaxed slabs, with the film still strained.", "shortest_distance_across_A": "The shortest distance between an atom of the substrate and one of the film.", "interface_dipole_eV": "How far joining raises the film's levels against the substrate's, from where a common vacuum level puts them."}, "search": ["the learned potential PET-MAD, with D3's dispersion, relaxed 48 placings of 3 pairs of endings, and has a work of separation of 2.31 J/m² for this one", "Cs₂S₃ ends, before relaxing and in one cell of its face, in CsS, S at 1.4 Å, Cs at 2.1 Å, S at 2.4 Å", "Ta₂Ni ends, before relaxing and in one cell of its face, in Ta, Ta₂ at 0.4 Å, TaNi at 0.9 Å, TaNi at 2.3 Å"], "other_endings": ["in the same DFT with Ta₂Ni ending in Ni, TaNi at 1.3 Å, Ta₂ at 1.8 Å, TaNi at 2.3 Å, which ranks 0.75 J/m² behind: electron barrier 1.07 eV, hole barrier 1.34 eV, dipole +1.83 eV and work of separation 1.92 J/m², with a bare work function of 4.38 eV for Ta₂Ni and Ni–S nearest across (its joined cell's furthest atom, of S, moved 3.64 Å; less sure, for a rearranged joined cell and the start of a reaction or of mixing)"], "bonding": "shortest distance across 2.17 Å (Ni–S, the film's atom first); contacts within 1.17 times their covalent radii and 0.7 Å of both atoms' shortest: Ni–S 1.2 per nm² at 2.17–2.31 Å, Ta–S 14.4 per nm² at 2.36–2.72 Å, Ni–Cs 0.6 per nm² at 3.84 Å", "structure": {"cell_A": [[6.686, 7.985, 0.0], [-13.371, 7.985, 0.0], [0.0, 0.0, 44.8]], "symbols": "Cs S S Cs S S Cs S S Cs Cs S S Cs S S Cs S S Cs Cs S S Cs S S Cs S S Cs Cs S S Cs S S Cs S S Cs Cs S S Cs S S Cs S S Cs Cs S S Cs S S Cs S S Cs Cs S S Cs S S Cs S S Cs Cs S S Cs S S Cs S S Cs Cs S S Cs S S Cs S S Cs Ni Ni Ta Ta Ta Ta Ni Ni Ta Ta Ta Ta Ni Ni Ta Ta Ta Ta Ni Ni Ta Ta Ta Ta Ni Ni Ta Ta Ta Ta Ni Ni Ta Ta Ta Ta Ni Ni Ta Ta Ta Ta Ni Ni Ta Ta Ta Ta Ni Ni Ta Ta Ta Ta Ni Ni Ta Ta Ta Ta Ni Ni Ta Ta Ta Ta Ni Ni Ta Ta Ta Ta Ni Ni Ta Ta Ta Ta Ni Ni Ta Ta Ta Ta Ni Ni Ta Ta Ta Ta Ni Ni Ta Ta Ta Ta Ni Ni Ta Ta Ta Ta Ni Ni Ta Ta Ta Ta Ni Ni Ta Ta Ta Ta Ni Ni Ta Ta Ta Ta", "substrate_atoms": 90, "positions_from_the_learned_potential_A": [[-6.36, 15.76, 6.97], [-9.72, 6.79, 7.02], [-4.19, 13.59, 8.26], [-3.22, 9.88, 8.83], [-6.56, 10.6, 9.22], [-4.72, 14.71, 9.94], [-8.05, 5.74, 10.09], [-0.49, 9.46, 10.86], [-1.84, 10.63, 11.95], [-5.18, 11.93, 12.25], [-10.65, 7.94, 13.1], [-7.31, 6.64, 13.39], [-8.64, 5.49, 14.51], [-1.0, 9.71, 15.18], [-4.31, 10.63, 15.49], [-9.23, 6.64, 16.14], [-5.86, 13.7, 16.45], [-4.91, 9.48, 17.12], [-6.24, 10.63, 18.23], [-2.89, 11.93, 18.53], [-8.37, 7.94, 19.38], [-4.94, 14.71, 19.69], [-6.34, 13.62, 20.77], [-5.74, 9.86, 21.62], [-2.56, 10.31, 21.57], [-7.2, 6.58, 22.2], [-3.86, 14.15, 23.0], [-1.55, 8.73, 25.53], [-4.97, 10.68, 25.42], [-1.3, 11.76, 24.11], [0.33, 7.78, 6.97], [3.65, 6.79, 7.02], [2.5, 5.6, 8.26], [-9.91, 9.88, 8.83], [0.12, 2.61, 9.22], [1.97, 6.73, 9.94], [-8.05, 13.72, 10.09], [-7.18, 9.46, 10.86], [-8.52, 10.63, 11.95], [1.51, 3.95, 12.25], [2.72, 7.94, 13.1], [-7.31, 14.62, 13.39], [-8.64, 13.47, 14.51], [-7.68, 9.71, 15.18], [-11.0, 10.63, 15.49], [4.14, 6.64, 16.14], [0.82, 5.72, 16.45], [-11.59, 9.48, 17.12], [0.45, 2.65, 18.23], [-9.58, 11.93, 18.53], [5.01, 7.94, 19.38], [1.76, 6.41, 19.92], [0.26, 5.28, 20.81], [-11.76, 9.71, 21.55], [-8.81, 9.4, 23.76], [-7.15, 14.95, 22.16], [2.56, 6.14, 23.31], [-8.39, 6.81, 25.47], [-10.47, 11.19, 25.56], [-7.39, 12.45, 24.2], [-6.36, 7.78, 6.97], [-3.03, 6.79, 7.02], [-4.19, 5.6, 8.26], [3.46, 9.88, 8.83], [0.12, 10.6, 9.22], [-4.72, 6.73, 9.94], [-1.37, 5.74, 10.09], [-0.49, 1.47, 10.86], [-1.84, 2.65, 11.95], [-5.18, 3.95, 12.25], [-3.97, 7.94, 13.1], [-0.62, 6.64, 13.39], [-1.95, 5.49, 14.51], [-1.0, 1.72, 15.18], [-4.31, 2.65, 15.49], [-2.54, 6.64, 16.14], [-5.86, 5.72, 16.45], [1.78, 9.48, 17.12], [0.45, 10.63, 18.23], [-2.89, 3.95, 18.53], [-1.68, 7.94, 19.38], [-4.97, 6.67, 19.75], [-6.37, 5.43, 20.68], [0.83, 9.76, 21.64], [3.93, 9.19, 23.19], [-0.63, 6.49, 22.26], [-3.94, 6.79, 23.23], [4.24, 8.69, 25.2], [1.8, 10.81, 25.37], [-0.79, 3.66, 23.98], [-7.91, 7.0, 37.83], [-5.06, 13.09, 36.9], [-9.08, 8.72, 36.49], [-6.32, 10.86, 36.23], [-9.22, 5.6, 36.23], [-11.5, 7.58, 35.89], [-8.82, 11.25, 35.88], [-7.71, 9.46, 34.59], [-5.08, 13.09, 34.36], [-9.12, 7.15, 34.01], [-10.19, 9.91, 33.94], [-2.52, 11.95, 33.63], [-11.61, 7.63, 33.38], [-3.75, 13.8, 32.24], [-7.82, 9.48, 32.02], [-10.13, 11.54, 31.71], [-7.93, 6.26, 31.58], [-10.25, 8.3, 31.25], [-2.62, 12.0, 31.06], [-6.49, 10.15, 29.88], [-3.86, 13.83, 29.66], [-7.91, 7.88, 29.3], [-8.96, 10.62, 29.24], [-1.3, 12.73, 28.87], [-10.32, 8.37, 28.62], [-9.32, 6.46, 27.39], [-6.64, 10.15, 27.34], [-3.98, 12.2, 27.16], [-5.11, 14.96, 27.11], [-8.99, 9.11, 26.12], [-6.24, 14.98, 37.83], [3.29, 5.11, 36.9], [-0.72, 0.73, 36.49], [2.04, 2.87, 36.23], [-7.55, 13.58, 36.23], [3.54, 7.58, 35.89], [-0.46, 3.27, 35.88], [0.65, 1.48, 34.59], [3.28, 5.11, 34.36], [5.92, 7.15, 34.01], [-1.84, 1.93, 33.94], [-7.54, 11.95, 33.63], [3.43, 7.63, 33.38], [4.6, 5.81, 32.24], [0.54, 1.5, 32.02], [-1.8, 3.55, 31.7], [-6.24, 14.22, 31.6], [4.79, 8.32, 31.29], [-7.63, 11.98, 31.04], [-11.48, 10.16, 29.92], [4.5, 5.84, 29.71], [-12.84, 7.9, 29.4], [-0.63, 2.61, 29.3], [-6.31, 12.61, 28.82], [4.67, 8.32, 28.75], [-7.59, 14.45, 27.56], [1.76, 2.17, 27.42], [-8.98, 12.28, 27.2], [3.25, 7.08, 26.99], [-0.66, 0.92, 26.82], [2.12, 7.0, 37.83], [-1.72, 5.11, 36.9], [0.95, 8.72, 36.49], [-2.98, 2.87, 36.23], [0.81, 5.6, 36.23], [-1.48, 7.58, 35.89], [1.21, 11.25, 35.88], [2.32, 9.46, 34.59], [-1.73, 5.11, 34.36], [0.91, 7.15, 34.01], [-0.16, 9.91, 33.94], [0.82, 3.96, 33.63], [-1.58, 7.63, 33.38], [-0.41, 5.81, 32.24], [2.21, 9.48, 32.02], [-0.11, 11.57, 31.71], [2.12, 6.24, 31.6], [-0.21, 8.3, 31.31], [0.73, 3.99, 31.07], [-3.15, 2.16, 29.87], [-0.53, 5.82, 29.72], [2.16, 7.91, 29.36], [1.06, 10.63, 29.25], [2.05, 4.66, 28.94], [-0.33, 8.29, 28.78], [0.82, 6.49, 27.51], [-3.31, 2.13, 27.29], [-0.41, 4.25, 27.29], [-1.71, 6.81, 27.11], [0.81, 8.92, 26.71], [-2.9, 7.0, 37.83], [-6.74, 5.11, 36.9], [-4.07, 8.72, 36.49], [-1.31, 10.86, 36.23], [-4.21, 5.6, 36.23], [-6.49, 7.58, 35.89], [-3.8, 11.25, 35.88], [-2.69, 9.46, 34.59], [-6.75, 5.11, 34.36], [-4.11, 7.15, 34.01], [-5.18, 9.91, 33.94], [-4.2, 3.96, 33.63], [-6.6, 7.63, 33.38], [-5.42, 5.81, 32.24], [-2.8, 9.48, 32.02], [-5.14, 11.54, 31.7], [-2.91, 6.22, 31.6], [-5.24, 8.32, 31.27], [-4.29, 3.99, 31.04], [-1.44, 10.17, 30.0], [-5.51, 5.85, 29.7], [-2.83, 7.88, 29.38], [-3.96, 10.63, 29.29], [-2.96, 4.6, 28.83], [-5.33, 8.36, 28.71], [-4.19, 6.5, 27.51], [-1.59, 10.2, 27.63], [-5.49, 4.34, 27.19], [-6.64, 7.0, 27.05], [-3.9, 8.93, 26.78]], "relaxed_positions_A": [[-6.36, 15.76, 6.97], [-9.72, 6.79, 7.02], [-4.19, 13.59, 8.26], [-3.22, 9.88, 8.83], [-6.56, 10.6, 9.22], [-4.72, 14.71, 9.94], [-8.05, 5.74, 10.09], [-0.49, 9.46, 10.86], [-1.84, 10.63, 11.95], [-5.18, 11.93, 12.25], [-10.65, 7.94, 13.1], [-7.31, 6.64, 13.39], [-8.64, 5.49, 14.51], [-1.0, 9.71, 15.18], [-4.31, 10.63, 15.49], [-9.23, 6.64, 16.14], [-5.86, 13.7, 16.45], [-4.91, 9.48, 17.12], [-6.24, 10.63, 18.23], [-2.89, 11.93, 18.53], [-8.37, 7.94, 19.38], [-4.92, 14.7, 19.68], [-6.34, 13.57, 20.69], [-5.75, 10.01, 21.51], [-2.62, 10.49, 21.7], [-7.12, 6.81, 22.38], [-3.71, 13.72, 22.74], [-1.45, 8.68, 25.61], [-4.92, 10.51, 25.54], [-0.97, 11.81, 24.13], [0.33, 7.78, 6.97], [3.65, 6.79, 7.02], [2.5, 5.6, 8.26], [-9.91, 9.88, 8.83], [0.12, 2.61, 9.22], [1.97, 6.73, 9.94], [-8.05, 13.72, 10.09], [-7.18, 9.46, 10.86], [-8.52, 10.63, 11.95], [1.51, 3.95, 12.25], [2.72, 7.94, 13.1], [-7.31, 14.62, 13.39], [-8.64, 13.47, 14.51], [-7.68, 9.71, 15.18], [-11.0, 10.63, 15.49], [4.14, 6.64, 16.14], [0.82, 5.72, 16.45], [-11.59, 9.48, 17.12], [0.45, 2.65, 18.23], [-9.58, 11.93, 18.53], [5.01, 7.94, 19.38], [1.73, 6.65, 19.71], [0.39, 5.44, 20.76], [-12.48, 9.95, 21.63], [-9.86, 10.54, 25.43], [-7.04, 14.8, 22.2], [2.9, 6.81, 22.86], [-8.45, 6.93, 25.49], [-11.46, 12.82, 26.58], [-7.26, 12.45, 24.33], [-6.36, 7.78, 6.97], [-3.03, 6.79, 7.02], [-4.19, 5.6, 8.26], [3.46, 9.88, 8.83], [0.12, 10.6, 9.22], [-4.72, 6.73, 9.94], [-1.37, 5.74, 10.09], [-0.49, 1.47, 10.86], [-1.84, 2.65, 11.95], [-5.18, 3.95, 12.25], [-3.97, 7.94, 13.1], [-0.62, 6.64, 13.39], [-1.95, 5.49, 14.51], [-1.0, 1.72, 15.18], [-4.31, 2.65, 15.49], [-2.54, 6.64, 16.14], [-5.86, 5.72, 16.45], [1.78, 9.48, 17.12], [0.45, 10.63, 18.23], [-2.89, 3.95, 18.53], [-1.68, 7.94, 19.38], [-5.03, 6.89, 19.73], [-6.34, 5.68, 20.8], [0.92, 9.92, 21.49], [4.24, 10.25, 21.56], [-0.39, 6.58, 22.33], [-3.67, 7.27, 22.99], [4.37, 8.53, 25.36], [1.93, 10.62, 25.45], [-1.74, 3.86, 24.06], [-7.8, 6.82, 37.95], [-4.96, 12.92, 37.02], [-8.98, 8.54, 36.61], [-6.21, 10.68, 36.36], [-9.12, 5.42, 36.36], [-11.4, 7.41, 36.01], [-8.71, 11.08, 36.0], [-7.6, 9.29, 34.72], [-4.97, 12.91, 34.49], [-9.02, 6.98, 34.14], [-10.09, 9.74, 34.06], [-2.42, 11.77, 33.75], [-11.5, 7.46, 33.51], [-3.65, 13.62, 32.37], [-7.71, 9.3, 32.15], [-10.04, 11.37, 31.82], [-7.83, 6.07, 31.68], [-10.16, 8.15, 31.38], [-2.53, 11.82, 31.15], [-6.39, 10.0, 30.01], [-3.79, 13.69, 29.77], [-7.8, 7.74, 29.45], [-8.9, 10.48, 29.32], [-1.21, 12.6, 28.99], [-10.3, 8.22, 28.78], [-9.2, 6.33, 27.59], [-6.48, 10.02, 27.52], [-3.99, 12.09, 27.23], [-5.04, 14.77, 27.21], [-8.89, 8.88, 26.83], [-6.13, 14.81, 37.95], [3.4, 4.93, 37.02], [-0.62, 0.56, 36.61], [2.14, 2.7, 36.36], [-7.45, 13.41, 36.36], [3.64, 7.41, 36.01], [-0.35, 3.09, 36.0], [0.76, 1.3, 34.72], [3.39, 4.93, 34.49], [6.03, 6.98, 34.14], [-1.73, 1.75, 34.06], [-7.43, 11.77, 33.75], [3.54, 7.46, 33.51], [4.71, 5.64, 32.37], [0.65, 1.32, 32.15], [-1.72, 3.38, 31.84], [-6.16, 14.03, 31.7], [4.88, 8.14, 31.38], [-7.54, 11.81, 31.15], [-11.4, 10.0, 30.0], [4.57, 5.7, 29.79], [-12.8, 7.75, 29.51], [-0.54, 2.48, 29.39], [-6.26, 12.5, 28.91], [4.75, 8.21, 28.8], [-7.51, 14.35, 27.65], [1.86, 2.23, 27.38], [-8.98, 12.16, 27.24], [3.41, 6.96, 27.03], [-0.53, 0.83, 26.88], [2.23, 6.82, 37.95], [-1.61, 4.93, 37.02], [1.05, 8.54, 36.61], [-2.87, 2.7, 36.36], [0.91, 5.42, 36.36], [-1.37, 7.41, 36.01], [1.32, 11.08, 36.0], [2.43, 9.29, 34.72], [-1.63, 4.93, 34.49], [1.01, 6.98, 34.14], [-0.06, 9.74, 34.06], [0.92, 3.79, 33.75], [-1.48, 7.46, 33.51], [-0.3, 5.64, 32.37], [2.32, 9.3, 32.15], [-0.02, 11.39, 31.84], [2.21, 6.07, 31.68], [-0.12, 8.13, 31.43], [0.8, 3.81, 31.2], [-3.06, 2.01, 29.98], [-0.45, 5.68, 29.8], [2.22, 7.77, 29.47], [1.15, 10.48, 29.31], [2.11, 4.51, 29.11], [-0.28, 8.15, 28.87], [0.88, 6.44, 27.61], [-3.22, 2.01, 27.39], [-0.47, 4.09, 27.32], [-1.67, 6.7, 27.14], [0.85, 8.84, 26.8], [-2.79, 6.82, 37.95], [-6.63, 4.93, 37.02], [-3.96, 8.54, 36.61], [-1.2, 10.68, 36.36], [-4.1, 5.42, 36.36], [-6.38, 7.41, 36.01], [-3.7, 11.08, 36.0], [-2.59, 9.29, 34.72], [-6.64, 4.93, 34.49], [-4.0, 6.98, 34.14], [-5.07, 9.74, 34.06], [-4.09, 3.79, 33.75], [-6.49, 7.46, 33.51], [-5.32, 5.64, 32.37], [-2.7, 9.3, 32.15], [-5.04, 11.38, 31.83], [-2.82, 6.06, 31.68], [-5.15, 8.15, 31.38], [-4.2, 3.82, 31.14], [-1.34, 10.01, 30.1], [-5.42, 5.7, 29.81], [-2.77, 7.74, 29.49], [-3.9, 10.48, 29.33], [-2.9, 4.48, 28.92], [-5.27, 8.18, 28.77], [-4.12, 6.39, 27.62], [-1.5, 10.08, 27.73], [-5.35, 4.21, 27.25], [-6.63, 6.77, 27.12], [-3.76, 8.79, 26.85]], "largest_force_eV_per_A": 0.072}, "notes_on_the_results": {"warnings": ["The joined cell has rearranged, moving an atom of S in Cs₂S₃ by 3.8 Å, and another search could end elsewhere.", "The crystals have begun to react or mix, and the values include that. These atoms have lost at least half of their shortest bonds to their own crystal, and are bonded to the other: 5 S of Cs₂S₃ (from S to Ta) and 2 S of Cs₂S₃ (from S to Ni)."]}, "run_times": ["structure search with the learned potential PET-MAD and D3 (210 atoms): 878 s on 16 vCPUs (AMD EPYC).", "r²SCAN+rVV10 potentials and edges of a bulk crystal in our DFT code (10 atoms): 7 s on 16 vCPUs (AMD EPYC).", "HSE06 band edges of a bulk crystal in our DFT code (10 atoms): 14 s on 16 vCPUs (AMD EPYC).", "r²SCAN+rVV10 relaxation of a slab in our DFT code, 5 runs (90 to 210 atoms): 117 to 2,368 s each on 16 vCPUs (Intel Xeon).", "r²SCAN+rVV10 single point of a slab in our DFT code, 2 runs (210 atoms): 262 to 488 s each on 60 vCPUs (AMD EPYC, Intel Xeon).", "r²SCAN+rVV10 single point of a slab in our DFT code, 3 runs (90 to 120 atoms): 240 to 505 s each on 16 vCPUs (Intel Xeon)."]}